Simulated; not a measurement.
{"property": "cleavage with guests", "host": "Si3N4", "host_structure": "β-Si3N4-type", "plane": "(1 0 -1 0)", "guest": "H between sites", "coverage": "9.06 per nm², which is 2 in 1 of the plane's own cells", "series": ["The cleavage of β-Si3N4-type Si3N4 on (1 0 -1 0), with guests between sites, 2 in 1 cell", "The cleavage of β-Si3N4-type Si3N4 on (1 0 -1 0), with H between sites"], "definition": "The guests lie in an ordered sheet at the cut. The work of separation is the energy to part the crystal at a cut, per unit area, and so is the sum of the two new faces' energies. The rigid one moves the two sides apart with no atom relaxed, and the traction is its slope with the opening. The relaxed work's change for each guest is the guest's energy on the new face less that in the crystal, which is the segregation energy in Rice and Wang's theory of embrittlement. A negative one weakens the crystal. The number of guests is fixed, as in a fast fracture, and every cell is neutral. The relaxed work takes them from their lowest form in the crystal to their lowest on a face, and the rigid one parts the crystal as it has relaxed around them. The rigid values are those of one cut. The cut one layer further along, or one that leaves the guests on the other half, can be weaker. Other defects of the same atoms in the crystal, such as a guest on a host atom's site, with that atom pushed out, weren't searched, and may be lower. The z axis is the plane's normal, so a slab's upper face is (1 0 -1 0).", "method": "r²SCAN in VASP 6.6.1 (a patched build), on 28 sites that are 13.2 Å thick, in a cell of 2.90 × 7.60 Å, with about 12.5 Å of vacuum once they're apart. The learned potential PET-MAD ranked the plane's cuts, of which r²SCAN's lowest was taken, and searched the clean faces for a reconstruction in this cell. It then relaxed the guest from a grid over the faces and from just under them, with the second on either face or in a molecule, and from the crystal's empty spheres and bonds near the cut, in 712 relaxations. r²SCAN relaxed the lowest forms, and every value and structure here is DFT's. In the crystal the plane's lattice and the cell's lean were held, and its height relaxed on the coarser mesh, so the traction at no opening isn't quite zero. The guest was given no moment of its own in its relaxations. Proposed forms in which a layer peels off were left out, since in a metastable crystal they begin another phase. So were clean faces on which the search's heat or hard shakes had put an atom on another element's site, or sunk one metal below another, which takes diffusion. The slab's middle, with 8 of its atoms, was held as in the crystal. The rest was relaxed on 8 k-points, and the energy is on 32 k-points, with Gaussian smearing of 0.07 eV and, where its faces differ, a dipole correction. A relaxation had that only if the slab has a gap and its two vacuum levels differ by over 1 eV. The closed cell has the same points in the plane, and its cut was opened by lengthening its third vector, with fewer points along that as it opens. All values are from plane waves to 600 eV and the PAW datasets Si, N_GW_new and H_GW. Stresses were corrected for the basis's Pulay stress. Moments, parallel on each face, were tried on the atoms that lose bonds, in the rigid cut and in any low slab with a gap under 0.6 eV. A magnetic state is given if it's over 4 meV lower, so where moments are just setting in, a traction can be too high by a few per cent of the peak. PBEsol and r²SCAN+rVV10 repeated the key energies, and the traction at r²SCAN's peak, as single points on its structures, strained to their own lattices, but for r²SCAN+rVV10, which is on r²SCAN's. HSE06 repeated the relaxed work on the unstrained structures and 10 k-points, with r²SCAN's change to the finer mesh added. The other functionals had the starting moments of r²SCAN's magnetic states, and tried no others. Bader's charges are from critic2. Neighbours are listed out to 2.11 Å, or to 1.22 times the nearest one's distance if that is more, and gaps are those on the k-mesh. There is no spin–orbit coupling, zero-point motion or temperature.", "known_errors": "Values of this sort haven't been checked against measurements. In a few tests, a finer k-mesh, a thicker slab or single points in a second code, our DFT code, moved a guest's change in the relaxed work by about 0.01 eV, or under 1% of its cell's work. A harder search of 9 random cases moved none by over 0.01 eV. Those forms are included, but a face, or a guest on a site, may have a lower one too. The changes in the rigid work and the traction depend far more on the guest's form, and on how it lies to the cut: with N in AlN, two equally low forms give the first as 0.0 and −1.0 eV. ", "doubts": ["Some of these results are doubtful; see the notes after them."], "change_in_the_relaxed_work_eV_per_guest": {"r2SCAN": -1.77, "PBEsol": -1.63, "r2SCAN+rVV10": -1.71, "HSE06": -1.85}, "agreement_on_that_change": "The methods agree on the sign. They span 0.22 eV, or 13% of their mean size.", "change_in_the_relaxed_work_percent": {"r2SCAN": -52.2, "PBEsol": -51.2, "r2SCAN+rVV10": -47.0, "HSE06": -55.7}, "change_in_the_rigid_work_eV_per_guest": {"r2SCAN": 0.01, "PBEsol": 0.01, "r2SCAN+rVV10": 0.02}, "change_in_the_peak_traction_percent": {"r2SCAN": 0.0, "PBEsol": 0.0, "r2SCAN+rVV10": 0.1}, "agreement_on_the_traction's_change": "Every method is within 1.5 percentage points of zero.", "relaxed_work_of_separation_J_per_m2": {"with_guests": {"r2SCAN": 2.35, "PBEsol": 2.24, "r2SCAN+rVV10": 2.8, "HSE06": 2.13}, "clean": {"r2SCAN": 4.92, "PBEsol": 4.6, "r2SCAN+rVV10": 5.28, "HSE06": 4.81}}, "peak_traction_GPa": {"with_guests": {"r2SCAN": 56.5, "PBEsol": 53.8, "r2SCAN+rVV10": 57.5}, "clean": {"r2SCAN": 56.5, "PBEsol": 53.8, "r2SCAN+rVV10": 57.5}}, "cut": {"bonds_broken_in_the_cell": "2 Si–N of 1.73 Å", "outermost_atoms": "1 Si on both faces", "gap_between_its_atomic_planes_ang": 1.24}, "perfect_crystal_r2SCAN": {"space_group": "P6_3/m (176)", "conventional_cell_to_which_the_indices_refer": {"a_ang": 7.603, "c_ang": 2.904, "gamma": 120.0}, "gap_eV": 4.99, "atoms": [{"element": "Si", "neighbours_ang": "4 N at 1.733", "bader_charge_e": 3.11}, {"element": "N", "neighbours_ang": "3 Si at 1.729", "bader_charge_e": -2.33}, {"element": "N", "neighbours_ang": "3 Si at 1.735", "bader_charge_e": -2.33}]}, "guest_in_the_crystal_r2SCAN": {"guests": [{"distance_from_the_cut's_middle_ang": 3.32, "neighbours_ang": "1 H at 0.733", "bader_charge_e": -0.01}, {"distance_from_the_cut's_middle_ang": 3.32, "neighbours_ang": "1 H at 0.733", "bader_charge_e": -0.01}], "expansion_along_the_normal_ang": 0.05, "gap_eV": 4.86, "starts_on_the_coarser_mesh": [{"start": "one of the search's", "ended": "as the one given"}, {"start": "one of the search's", "energy_eV": 0.0}, {"start": "a shake of the best", "energy_eV": 0.0}], "structure": {"cell_ang": [[2.904, 0.0, 0.0], [0.0, 7.603, 0.0], [0.0, 0.0, 13.216]], "atoms_ang": ["Si -0.657 3.986 0.571", "N -2.109 -0.038 1.084", "N -2.109 4.821 1.031", "N -0.657 2.408 1.330", "Si -2.109 1.550 1.770", "Si -2.109 -1.424 2.124", "N -0.657 -1.485 3.090", "N -2.109 1.289 3.494", "Si -0.657 1.317 4.449", "Si -0.657 -1.624 4.836", "N -2.109 -2.434 5.334", "N -0.657 -4.854 5.450", "N -0.657 -0.037 5.507", "Si -2.109 -4.049 5.980", "Si -0.657 0.162 7.223", "N -2.109 -3.853 7.698", "N -2.109 0.973 7.715", "N -0.657 -1.418 7.934", "Si -2.109 -2.257 8.375", "Si -2.109 -5.233 8.740", "N -0.657 -5.265 9.688", "N -2.109 -2.441 10.100", "Si -0.657 -2.465 11.049", "Si -0.657 -5.445 11.413", "N -2.109 -6.275 11.875", "N -0.657 -8.664 12.070", "N -0.657 -3.853 12.081", "Si -2.109 -7.862 12.580", "H 1.161 3.765 3.284", "H -5.380 -3.838 3.284"]}}, "guest_on_a_face_r2SCAN": {"guests": [{"face": "upper", "height_over_the_host's_outermost_atom_ang": 0.38, "neighbours_ang": "1 N at 1.010", "bader_charge_e": 0.44}, {"face": "upper", "height_over_the_host's_outermost_atom_ang": 1.47, "neighbours_ang": "1 Si at 1.481", "bader_charge_e": -0.69}], "slab_gap_eV": 3.21, "ionisation_energy_of_the_highest_filled_level_which_may_be_a_surface_state_eV": {"upper_face": 3.84, "lower_face": 5.31}, "starts_on_the_coarser_mesh": [{"start": "one of the search's", "ended": "as the one given"}, {"start": "one of the search's", "energy_eV": 0.0}, {"start": "a shake of the best", "energy_eV": 0.0}], "structure": {"cell_ang": [[2.904, 0.0, 0.0], [0.0, 7.603, 0.0], [0.0, 0.0, 24.4]], "atoms_ang": ["Si -2.182 5.268 7.858", "N -2.181 -1.111 6.539", "N -2.182 3.720 7.557", "N -0.729 1.338 6.906", "Si -2.181 2.109 7.556", "Si -3.634 -0.340 6.935", "N -0.729 -1.558 8.637", "N -2.180 1.384 9.175", "Si -0.728 1.387 10.090", "Si -0.726 -1.583 10.439", "N -2.178 -2.427 10.893", "N -0.726 -4.820 11.099", "N -0.726 0.000 11.119", "Si -2.178 -4.012 11.597", "Si -0.726 0.210 12.835", "N -2.178 -3.802 13.314", "N -2.178 1.018 13.333", "N -0.726 -1.375 13.539", "Si -2.176 -2.207 13.991", "Si -2.183 -5.185 14.352", "N -0.733 -5.225 15.304", "N -2.163 -2.357 15.717", "Si -0.713 -2.411 16.669", "Si -0.724 -5.412 17.029", "N -2.176 -6.242 17.504", "N -0.711 -8.647 17.741", "N -0.729 -3.817 17.648", "Si -2.165 -7.827 18.204", "H 2.535 3.909 18.583", "H 3.647 7.529 19.678"]}}, "clean_slab_r2SCAN": {"slab_gap_eV": 3.32, "ionisation_energy_of_the_highest_filled_level_which_may_be_a_surface_state_eV": 5.31, "largest_move_from_the_crystal's_sites_ang": 2.51}, "rigid_opening_with_guests_r2SCAN": {"columns": ["opening_ang", "energy_J_per_m2", "traction_GPa", "gap_eV", "largest_moment_muB"], "rows": ["0 | 0.0 | 0.0 | 4.86 | –", "0.25 | 0.76 | 49.4 | 4.34 | –", "0.45 | 1.844 | 56.5 | 3.72 | –", "0.65 | 2.95 | 53.3 | 2.55 | –", "0.9 | 4.178 | 44.7 | 1.3 | –", "1.4 | 5.91 | 20.6 | 0.0 | 0.22", "2.2 | 6.659 | 3.72 | 0.0 | 0.42", "apart | 6.901 | – | 0.0 | 0.46"]}, "rigid_opening_clean_r2SCAN": {"columns": ["opening_ang", "energy_J_per_m2", "traction_GPa", "gap_eV", "largest_moment_muB"], "rows": ["0 | 0.0 | 0.0 | 5.0 | –", "0.25 | 0.762 | 49.4 | 4.58 | –", "0.45 | 1.846 | 56.5 | 3.63 | –", "0.65 | 2.952 | 53.2 | 2.51 | –", "0.9 | 4.179 | 44.6 | 1.27 | –", "1.4 | 5.905 | 20.5 | 0.0 | 0.21", "2.2 | 6.644 | 3.57 | 0.0 | 0.42", "apart | 6.879 | – | 0.0 | 0.46"]}, "notes_on_the_results": {"doubts": ["From either of two starts, a single point for PBEsol's value kept under half the moments of the state that it repeats, so it may be another magnetic state's.", "The clean slab's relaxation reaches its held middle, whose bonds changed by up to 0.4% and whose forces reach 0.7 eV/Å. So a thicker slab may give a lower work.", "In the crystal the guest lies 3.3 Å from this cut, so it changes the rigid work and the traction only indirectly."]}, "run_times": ["r²SCAN relaxation of the crystal, in VASP (14 atoms): 213 s on 32 vCPUs (AMD EPYC).", "a search of cuts and their faces on the learned potential PET-MAD (28 atoms): 405 s on 16 vCPUs (AMD EPYC).", "r²SCAN relaxation of a slab, in VASP, 10 runs (28 to 30 atoms): 98 to 3,102 s each on 16 vCPUs (AMD EPYC, Intel Xeon).", "r²SCAN relaxation of a slab, from a shake, in VASP, 2 runs (28 to 30 atoms): 379 to 893 s each on 16 vCPUs (AMD EPYC).", "a search of faces in a wider cell on the learned potential PET-MAD (28 atoms): 231 s on 16 vCPUs (AMD EPYC).", "a search of a guest's sites on the learned potential PET-MAD (28 atoms): 654 s on 16 vCPUs (AMD EPYC).", "r²SCAN single point of the closed cell, in VASP, 5 runs (28 to 30 atoms): 65 to 189 s each on 16 vCPUs (AMD EPYC).", "r²SCAN single point of a slab, in VASP, 7 runs (28 to 30 atoms): 117 to 1,145 s each on 16 vCPUs (AMD EPYC, Intel Xeon).", "r²SCAN single point of a partly opened cut, in VASP, 12 runs (28 to 30 atoms): 121 to 1,685 s each on 16 vCPUs (AMD EPYC, Intel Xeon).", "PBEsol relaxation of the crystal, in VASP (14 atoms): 52 s on 32 vCPUs (AMD EPYC).", "PBEsol single point of the closed cell, in VASP, 2 runs (28 to 30 atoms): 87 to 97 s each on 16 vCPUs (AMD EPYC, Intel Xeon).", "PBEsol single point of a slab, in VASP, 6 runs (28 to 30 atoms): 246 to 824 s each on 16 vCPUs (AMD EPYC, Intel Xeon).", "PBEsol single point of a partly opened cut, in VASP, 2 runs (28 to 30 atoms): 112 to 139 s each on 16 vCPUs (AMD EPYC).", "r²SCAN+rVV10 single point of the closed cell, in VASP, 2 runs (28 to 30 atoms): 194 to 207 s each on 16 vCPUs (AMD EPYC).", "r²SCAN+rVV10 single point of a slab, in VASP, 5 runs (28 to 30 atoms): 356 to 1,138 s each on 16 vCPUs (AMD EPYC).", "r²SCAN+rVV10 single point of a partly opened cut, in VASP, 2 runs (28 to 30 atoms): 205 to 217 s each on 16 vCPUs (AMD EPYC, Intel Xeon).", "HSE06 single point of the closed cell, in VASP, 2 runs (28 to 30 atoms): 401 to 557 s each on 32 vCPUs (AMD EPYC, Intel Xeon).", "HSE06 single point of a slab, in VASP, 2 runs (28 to 30 atoms): 704 to 888 s each on 32 vCPUs (AMD EPYC).", "a search of a guest's sites in the crystal on the learned potential PET-MAD (28 atoms): 305 s on 16 vCPUs (AMD EPYC).", "r²SCAN relaxation of the crystal with its guest, in VASP, 2 runs (30 atoms): 240 to 417 s each on 16 vCPUs (AMD EPYC).", "r²SCAN relaxation of the crystal with its guest, from a shake, in VASP (30 atoms): 553 s on 16 vCPUs (AMD EPYC)."]}